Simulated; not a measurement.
{"subject": "Diffusion of the Co vacancy along the coincidence interface of Si-terminated CoSi2(111) with N-terminated wurtzite AlN(000-1)", "series": ["Vacancies, alone or with a guest, diffusing along the coincidence interface of Si-terminated CoSi2(111) with N-terminated wurtzite AlN(000-1), in which the moving element changes", "Diffusion of the Co vacancy along interfaces of CoSi2 (fluorite), in which the liner or cap changes"], "method": "Plane-wave PAW r²SCAN, at a cutoff of 510 eV, with no spin–orbit coupling, zero-point energy, tunnelling or entropy. The periodic cell has 212 sites and one defect, 11.3 Å from its images. Its size is fixed, as are the atoms at its second interface, 12.4 Å away through the CoSi2 and 10.2 Å on the other side. The perfect crystal's cell has 96 sites, and meshes that are about as dense. A learned potential proposed the defect's forms and the hops between them, some of several atoms at once, from 4.5 Å into the CoSi2, where heights are negative, to 1.0 Å beyond the interface. An optimiser of ours then relaxed on r²SCAN's forces the forms that might be lowest, and the forms and saddles of the lowest routes, aiming at 0.03 eV/Å, on 4 k-points and with a Gaussian smearing of 0.25 eV. Those runs had no spin. For some lesser hop it found only a path that stays under the route's top, and no saddle. Hops in which atoms pass from site to site in a ring round the cell, or that take an antisite about half its width from the rest of the defect, were left out. Each relaxed hop was traced from end to end, in steps that move no atom by more than about 1 Å, so a short one may have no points but its ends and its top. No frequencies were calculated. Each energy is a single point on 25 k-points, with a search for lower electronic states, extrapolated from a smearing of 0.15 eV. There the program solves a few k-points and interpolates to the rest, and the search's trials take a coarser mesh. The other methods are such single points on r²SCAN's deciding structures, on 25 k-points, scaled to their own volume of CoSi2: PBEsol (480 eV, lengths × 0.9993) and RPBE (480 eV, lengths × 1.0144). Lengths, charges and moments are r²SCAN's. A route is a chain of hops that carries the defect on without end, at least partly along the named direction, and its migration barrier is its highest point over that defect's lowest form. Either element could hop into the vacancy, making antisites near it (up to three in the search's starts), so the defect is any such group that lacks one Co atom, and it travels whole. Routes that need a second vacancy are left out. The clean interface has the crystal's composition, and a strongly bound defect may mean that a real one doesn't. Each migration barrier counts from the lowest state in its own cell, so where the interface binds the mover it can have a higher one than the crystal and still carry more.", "known_errors": "In random cases without a gap, a second search, twice as hard and on another potential, changed the easiest direction's value by 0.03 eV on average (2% of the mean value), and by over 0.1 eV in 4 of 32, and the other direction's by 0.02 eV on average (1% of the mean value), and by over 0.1 eV in 3 of 32. In tests, mostly of metals' grain boundaries, a new search in a cell of about twice the area changed the easiest direction's value by 0.15 eV on average (8% of the mean value), and by over 0.1 eV in 7 of 12, and the other direction's by 0.13 eV on average (6% of the mean value), and by over 0.1 eV in 3 of 11. One ordered boundary or interface at 0 K isn't a real one, which is more disordered and has many routes. ", "lab_check": "This sort missed its lab check, of activation energies along wires' interfaces. Differences between liners or caps were off by 0.39 eV, or 128% of their measured size. Real liners and caps are often amorphous, and ours are crystals.", "clean_interface": {"method": "r²SCAN", "surface_cells_of_wire_and_partner": [9, 13], "angle_between_their_shortest_lattice_vectors_deg": 13.9, "wire_strain_percent": 0, "partner_principal_strains_percent": [0.7, 0.7], "wire_thickness_A": 12.4, "partner_thickness_A": 10.2, "wire_atoms_in_a_full_layer": 27, "wire_atoms_added_at_the_interface": 0, "wires_outer_layers": [{"atoms": 27, "spacing_from_the_partners_first_layer_A": 2.49}], "pairs_across_the_interface": {"Co-Al": {"shortest_A": 2.85, "within_2.96_A": {"pairs_per_nm2": 0.9, "mean_A": 2.85}}, "Co-N": {"shortest_A": 2.1, "within_2.36_A": {"pairs_per_nm2": 2.7, "mean_A": 2.16}}, "Si-Al": {"shortest_A": 2.71, "within_2.78_A": {"pairs_per_nm2": 5.4, "mean_A": 2.74}}, "Si-N": {"shortest_A": 1.81, "within_2.18_A": {"pairs_per_nm2": 9.1, "mean_A": 1.85}}}, "a_layer_of_the_wire": "It has 3 planes, over which its values are means. The outermost plane is 1.77 Å from the partner's first layer.", "work_of_separation_J_m2": 3.28, "work_of_adhesion_against_a_perfect_face_J_m2": 3.28, "work_of_parting_one_layer_within_the_wire_J_m2": 2.78, "found_by": "learned potentials' searches over translations and the number of the wire's formula units, with the lowest forms relaxed in r²SCAN. The orientation and termination were chosen, and the interface was kept sharp."}, "in_the_perfect_crystal": [{"defect": "the Co vacancy", "searched": {"PET-OMAT": {"starts": 76, "forms": 35, "paths": 218}, "r²SCAN": {"forms": 7, "paths": 2, "further_tops_looked_at": 4}}, "forms": [{"form": "A", "emptiest_Co_site_before_it_was_emptied": {"neighbours_A": {"Si": [2.3, 2.3, 2.3, 2.3, 2.3, 2.3, 2.3, 2.3]}, "next_atom_beyond_those_A": 3.76, "Voronoi_volume_A3": 10.6}, "nearest_atom_to_that_site_now_A": 2.27, "over_the_lowest_form_eV": {"r²SCAN": 0.0}}, {"form": "B", "emptiest_Co_site_before_it_was_emptied": {"neighbours_A": {"Si": [2.3, 2.3, 2.3, 2.3, 2.3, 2.3, 2.3, 2.3]}, "next_atom_beyond_those_A": 3.76, "Voronoi_volume_A3": 10.6}, "nearest_atom_to_that_site_now_A": 2.27, "host_atoms_well_off_their_sites": 1, "over_the_lowest_form_eV": {"r²SCAN": 1.42}}, {"form": "C", "antisites": ["Si on Co, 4.4 Å from the empty site"], "element_of_the_empty_site": "Si", "emptiest_Si_site_before_it_was_emptied": {"neighbours_A": {"Co": [2.3, 2.3, 2.3, 2.3], "Si": [2.66, 2.66, 2.66, 2.66, 2.66, 2.66]}, "next_atom_beyond_those_A": 3.76, "Voronoi_volume_A3": 13.5}, "nearest_atom_to_that_site_now_A": 2.15, "over_the_lowest_form_eV": {"r²SCAN": 2.16}}, {"form": "D", "antisites": ["Co on Si, 2.3 Å from the empty site", "Si on Co, 3.8 Å from the empty site"], "element_of_the_empty_site": "Co", "emptiest_Co_site_before_it_was_emptied": {"neighbours_A": {"Si": [2.3, 2.3, 2.3, 2.3, 2.3, 2.3, 2.3, 2.3]}, "next_atom_beyond_those_A": 3.76, "Voronoi_volume_A3": 10.6}, "nearest_atom_to_that_site_now_A": 1.95, "over_the_lowest_form_eV": {"r²SCAN": 2.42}}, {"form": "E", "antisites": ["Si on Co, 3.8 Å from the empty site"], "atoms_between_sites": ["Co"], "element_of_the_empty_site": "Co", "emptiest_Co_site_before_it_was_emptied": {"neighbours_A": {"Si": [2.3, 2.3, 2.3, 2.3, 2.3, 2.3, 2.3, 2.3]}, "next_atom_beyond_those_A": 3.76, "Voronoi_volume_A3": 10.6}, "nearest_atom_to_that_site_now_A": 2.16, "host_atoms_well_off_their_sites": 1, "over_the_lowest_form_eV": {"r²SCAN": 2.59}}, {"form": "F", "antisites": ["Si on Co, 2.3 Å from the empty site", "Si on Co, 2.3 Å from the empty site"], "atoms_between_sites": ["Co"], "element_of_the_empty_site": "Si", "emptiest_Si_site_before_it_was_emptied": {"neighbours_A": {"Co": [2.3, 2.3, 2.3, 2.3], "Si": [2.66, 2.66, 2.66, 2.66, 2.66, 2.66]}, "next_atom_beyond_those_A": 3.76, "Voronoi_volume_A3": 13.5}, "nearest_atom_to_that_site_now_A": 1.96, "host_atoms_well_off_their_sites": 1, "over_the_lowest_form_eV": {"r²SCAN": 2.94}}, {"form": "G", "emptiest_Co_site_before_it_was_emptied": {"neighbours_A": {"Si": [2.3, 2.3, 2.3, 2.3, 2.3, 2.3, 2.3, 2.3]}, "next_atom_beyond_those_A": 3.76, "Voronoi_volume_A3": 10.6}, "nearest_atom_to_that_site_now_A": 2.26, "host_atoms_well_off_their_sites": 2, "over_the_lowest_form_eV": {"r²SCAN": 3.37}}], "main_hops": [{"hop": 1, "between_forms": ["A", "B"], "atoms_that_move_A": [["Co", 2.55]], "Co_at_the_top": {"neighbours_A": {"Si": [2.13, 2.14, 2.16, 2.17]}, "next_atom_beyond_those_A": 2.74, "Voronoi_volume_A3": 13.2, "Bader_charge_e": -0.87}, "top_over_its_two_ends_eV": {"r²SCAN": [2.63, 1.2]}, "top_over_the_lowest_form_eV": {"r²SCAN": 2.63}}], "lowest_route_in_any_direction": {"hops_in_a_repeat": 2, "repeat_A": 3.76, "highest_hop": 1, "migration_barrier_eV": {"r²SCAN": 2.63, "PBEsol": 2.56, "RPBE": 2.32}}}], "at_the_interface": [{"defect": "the Co vacancy", "searched": {"PET-OMAT": {"starts": 794, "forms": 363, "paths": 552}, "r²SCAN": {"forms": 24, "paths": 11, "further_tops_looked_at": 30}}, "forms": [{"form": "A", "atoms_between_sites": ["Si"], "element_of_the_empty_site": "Si", "emptiest_Si_site_before_it_was_emptied": {"height_A": -0.78, "neighbours_A": {"N": [1.84]}, "next_atom_beyond_those_A": 2.23, "Voronoi_volume_A3": 12.0}, "nearest_atom_to_that_site_now_A": 1.27, "host_atoms_well_off_their_sites": 1, "over_the_lowest_form_eV": {"r²SCAN": 0.0}}, {"form": "B", "antisites": ["Si on Co, 2.3 Å from the empty site"], "atoms_between_sites": ["Co"], "element_of_the_empty_site": "Si", "emptiest_Si_site_before_it_was_emptied": {"height_A": -0.78, "neighbours_A": {"N": [1.84]}, "next_atom_beyond_those_A": 2.23, "Voronoi_volume_A3": 12.0}, "nearest_atom_to_that_site_now_A": 1.57, "over_the_lowest_form_eV": {"r²SCAN": 0.07}}, {"form": "C", "emptiest_Co_site_before_it_was_emptied": {"height_A": -1.86, "neighbours_A": {"Si": [2.23, 2.23, 2.25, 2.33, 2.35, 2.42, 2.58]}, "next_atom_beyond_those_A": 3.04, "Voronoi_volume_A3": 12.7}, "nearest_atom_to_that_site_now_A": 1.67, "host_atoms_well_off_their_sites": 2, "over_the_lowest_form_eV": {"r²SCAN": 0.34}}, {"form": "D", "emptiest_Co_site_before_it_was_emptied": {"height_A": -2.01, "neighbours_A": {"Si": [2.19, 2.2, 2.25, 2.27, 2.32, 2.33, 2.37]}, "next_atom_beyond_those_A": 3.04, "Voronoi_volume_A3": 11.5}, "nearest_atom_to_that_site_now_A": 1.89, "host_atoms_well_off_their_sites": 1, "over_the_lowest_form_eV": {"r²SCAN": 0.41}}, {"form": "E", "emptiest_Co_site_before_it_was_emptied": {"height_A": -2.07, "neighbours_A": {"Si": [2.21, 2.22, 2.23, 2.23, 2.24, 2.27, 2.35]}, "next_atom_beyond_those_A": 2.93, "Voronoi_volume_A3": 11.1}, "nearest_atom_to_that_site_now_A": 1.41, "host_atoms_well_off_their_sites": 3, "over_the_lowest_form_eV": {"r²SCAN": 0.42}}, {"form": "F", "atoms_between_sites": ["Si", "Si"], "element_of_the_empty_site": "Si", "emptiest_Si_site_before_it_was_emptied": {"height_A": -0.97, "neighbours_A": {"N": [1.88], "Co": [2.24, 2.33, 2.37], "Si": [2.35, 2.5]}, "next_atom_beyond_those_A": 2.7, "Voronoi_volume_A3": 12.2}, "nearest_atom_to_that_site_now_A": 1.32, "host_atoms_well_off_their_sites": 1, "over_the_lowest_form_eV": {"r²SCAN": 0.56}}, {"form": "G", "emptiest_Co_site_before_it_was_emptied": {"height_A": -2.01, "neighbours_A": {"Si": [2.19, 2.2, 2.25, 2.27, 2.32, 2.33, 2.37]}, "next_atom_beyond_those_A": 3.04, "Voronoi_volume_A3": 11.5}, "nearest_atom_to_that_site_now_A": 2.01, "over_the_lowest_form_eV": {"r²SCAN": 0.58}}, {"form": "H", "antisites": ["Co on Si, 2.3 Å from the empty site", "Si on Co, 4.1 Å from the empty site"], "atoms_between_sites": ["Co", "Si"], "element_of_the_empty_site": "Co", "emptiest_Co_site_before_it_was_emptied": {"height_A": -1.86, "neighbours_A": {"Si": [2.23, 2.23, 2.25, 2.33, 2.35, 2.42, 2.58]}, "next_atom_beyond_those_A": 3.04, "Voronoi_volume_A3": 12.7}, "nearest_atom_to_that_site_now_A": 1.26, "host_atoms_well_off_their_sites": 1, "over_the_lowest_form_eV": {"r²SCAN": 0.67}}, {"form": "I", "antisites": ["Si on Co, 2.3 Å from the empty site"], "atoms_between_sites": ["Co", "Co", "Si", "Si"], "element_of_the_empty_site": "Si", "emptiest_Si_site_before_it_was_emptied": {"height_A": -2.27, "neighbours_A": {"Co": [2.23, 2.3, 2.31, 2.42], "Si": [2.35, 2.48, 2.48, 2.56, 2.89]}, "next_atom_beyond_those_A": 3.42, "Voronoi_volume_A3": 12.7}, "nearest_atom_to_that_site_now_A": 1.72, "host_atoms_well_off_their_sites": 3, "over_the_lowest_form_eV": {"r²SCAN": 0.69}}, {"form": "J", "antisites": ["Si on Co, 2.6 Å from the empty site"], "atoms_between_sites": ["Co", "Si"], "element_of_the_empty_site": "Si", "emptiest_Si_site_before_it_was_emptied": {"height_A": -2.41, "neighbours_A": {"Co": [2.24, 2.29, 2.35, 2.6], "Si": [2.36, 2.5, 2.56, 2.6]}, "next_atom_beyond_those_A": 2.85, "Voronoi_volume_A3": 13.3}, "nearest_atom_to_that_site_now_A": 1.56, "host_atoms_well_off_their_sites": 1, "over_the_lowest_form_eV": {"r²SCAN": 0.79}}, {"form": "K", "emptiest_Co_site_before_it_was_emptied": {"height_A": -1.9, "neighbours_A": {"Si": [2.21, 2.25, 2.26, 2.27, 2.37, 2.41, 2.63]}, "next_atom_beyond_those_A": 2.93, "Voronoi_volume_A3": 12.5}, "nearest_atom_to_that_site_now_A": 1.87, "over_the_lowest_form_eV": {"r²SCAN": 0.96}}, {"form": "L", "emptiest_Co_site_before_it_was_emptied": {"height_A": -2.01, "neighbours_A": {"Si": [2.19, 2.2, 2.25, 2.27, 2.32, 2.33, 2.37]}, "next_atom_beyond_those_A": 3.04, "Voronoi_volume_A3": 11.5}, "nearest_atom_to_that_site_now_A": 1.98, "host_atoms_well_off_their_sites": 1, "over_the_lowest_form_eV": {"r²SCAN": 1.54}}, {"form": "M", "emptiest_Co_site_before_it_was_emptied": {"height_A": -1.9, "neighbours_A": {"Si": [2.21, 2.25, 2.26, 2.27, 2.37, 2.41, 2.63]}, "next_atom_beyond_those_A": 2.93, "Voronoi_volume_A3": 12.5}, "nearest_atom_to_that_site_now_A": 1.91, "host_atoms_well_off_their_sites": 2, "over_the_lowest_form_eV": {"r²SCAN": 1.78}}, {"form": "N", "emptiest_Co_site_before_it_was_emptied": {"height_A": -2.01, "neighbours_A": {"Si": [2.19, 2.2, 2.25, 2.27, 2.32, 2.33, 2.37]}, "next_atom_beyond_those_A": 3.04, "Voronoi_volume_A3": 11.5}, "nearest_atom_to_that_site_now_A": 1.62, "host_atoms_well_off_their_sites": 1, "over_the_lowest_form_eV": {"r²SCAN": 1.8}}], "main_hops": [{"hop": 1, "between_forms": ["N", "M"], "atoms_that_move_A": [["Co", 0.99]], "Co_at_the_top": {"height_A": -2.32, "neighbours_A": {"Si": [2.2, 2.22, 2.31, 2.32]}, "next_atom_beyond_those_A": 2.66, "Voronoi_volume_A3": 13.6, "Bader_charge_e": -0.36, "moment_muB": 0.01}, "top_over_its_two_ends_eV": {"r²SCAN": [0.19, 0.2]}, "top_over_the_lowest_form_eV": {"r²SCAN": 1.99}}, {"hop": 2, "between_forms": ["L", "K"], "atoms_that_move_A": [["Co", 2.12]], "Co_at_the_top": {"height_A": -2.53, "neighbours_A": {"Si": [2.21, 2.23, 2.31, 2.32, 2.58], "Co": [2.55]}, "next_atom_beyond_those_A": 2.81, "Voronoi_volume_A3": 13.6, "Bader_charge_e": -0.22, "moment_muB": 0.96}, "top_over_its_two_ends_eV": {"r²SCAN": [0.49, 1.07]}, "top_over_the_lowest_form_eV": {"r²SCAN": 2.03}}, {"hop": 3, "between_forms": ["J", "H"], "atoms_that_move_A": [["Co", 2.56], ["Si", 1.05]], "Co_at_the_top": {"height_A": -2.3, "neighbours_A": {"Si": [2.12, 2.27, 2.35, 2.56], "Co": [2.48, 2.66]}, "next_atom_beyond_those_A": 2.82, "Voronoi_volume_A3": 14.2, "Bader_charge_e": -0.4, "moment_muB": 0.9}, "top_over_its_two_ends_eV": {"r²SCAN": [1.4, 1.52]}, "top_over_the_lowest_form_eV": {"r²SCAN": 2.19}}, {"hop": 4, "between_forms": ["M", "L"], "atoms_that_move_A": [["Si", 1.37], ["Si", 1.01]], "Si_at_the_top": {"height_A": -0.94, "neighbours_A": {"N": [1.87]}, "next_atom_beyond_those_A": 2.27, "Voronoi_volume_A3": 13.3, "Bader_charge_e": 0.76, "moment_muB": -0.0}, "top_over_its_two_ends_eV": {"r²SCAN": [0.48, 0.72]}, "top_over_the_lowest_form_eV": {"r²SCAN": 2.26}}], "lowest_route_along_[-101]": {"hops_in_a_repeat": 12, "repeat_A": {"[-101]": 5.64, "[1-21]": 9.76}, "highest_hop": 4, "migration_barrier_eV": {"r²SCAN": 2.26, "PBEsol": 1.85, "RPBE": 1.99}}, "lowest_route_along_[1-21]": {"hops_in_a_repeat": 12, "repeat_A": {"[-101]": 5.64, "[1-21]": 9.76}, "highest_hop": 4, "migration_barrier_eV": {"r²SCAN": 2.26, "PBEsol": 1.85, "RPBE": 1.99}}}], "result": {"in the perfect crystal": {"migration_barrier_eV": {"r²SCAN": 2.63, "PBEsol": 2.56, "RPBE": 2.32}}, "along [-101]": {"migration_barrier_eV": {"r²SCAN": 2.26, "PBEsol": 1.85, "RPBE": 1.99}}, "along [1-21]": {"migration_barrier_eV": {"r²SCAN": 2.26, "PBEsol": 1.85, "RPBE": 1.99}}, "segregation_energy_eV_negative_if_bound": {"r²SCAN": -1.26, "PBEsol": -1.08, "RPBE": -1.18}, "easiest_top_over_the_lowest_state_in_the_perfect_crystal_eV": {"r²SCAN": 0.99, "PBEsol": 0.77, "RPBE": 0.81}, "easiest_direction_less_the_perfect_crystal_eV": {"r²SCAN": -0.37, "PBEsol": -0.71, "RPBE": -0.33}, "agreement": "The methods agree on the sign. In r²SCAN, PBEsol and RPBE the migration barrier is lower along the interface. They span 0.38 eV, or 54% of the largest.", "with_the_segregation_energy_counted": {"about": "That difference plus the segregation energy is the change in the activation energy of the flux that this defect carries, while it's dilute and in equilibrium with the perfect crystal. A strongly bound one soon fills its sites, and then gains less. Another defect may carry more.", "easiest_direction_less_the_perfect_crystal_eV": {"r²SCAN": -1.63, "PBEsol": -1.78, "RPBE": -1.51}, "agreement": "The methods agree on the sign. In r²SCAN, PBEsol and RPBE that flux has a lower activation energy along the interface. They span 0.27 eV, or 15% of the largest."}, "log10_rates": {"about": "The common logarithm of (kT/h) exp(−E/kT), per second, with that migration barrier as E. The prefactor is assumed, and entropies and correlation are left out, so it may be off by a few powers of ten. It's for a defect that is already there.", "at_100_C": {"easiest direction": {"r²SCAN": -17.6, "PBEsol": -12.1, "RPBE": -14.0, "spread": 5.5}, "perfect crystal": {"r²SCAN": -22.6, "PBEsol": -21.7, "RPBE": -18.4, "spread": 4.2}}, "at_400_C": {"easiest direction": {"r²SCAN": -3.8, "PBEsol": -0.7, "RPBE": -1.8, "spread": 3.1}, "perfect crystal": {"r²SCAN": -6.5, "PBEsol": -6.0, "RPBE": -4.2, "spread": 2.3}}}}, "structures": {"of": "the Co vacancy, at the interface, relaxed in r²SCAN", "cell_A": [[11.2757, 0.0, 0.0], [-5.6379, 9.765, 0.0], [-1.1469, 0.1713, 22.6088]], "interface_at_z_A": 11.3, "symbols": "Si Si Si Si Si Si Si Si Si Si Si Si Si Si Si Si Si Si N N N N N N N N N N N N N Al Al Al Al Al Al Al Al Al Al Al Al Al Co Co Co Co Co Co Co Co Co Si Si Si Si Si Si Si Si Si Si Si Si Si Si Si Si Si Si Si Si Si Si Si Si Si Si Si Si Si Si Si Si Si Si Si Si Si Si Si Si Si Si Si Si Si Si Si Si Si Si Si Si Si Si N N N N N N N N N N N N N Al Al Al Al Al Al Al Al Al Al Al Al Al N N N N N N N N N N N N N Al Al Al Al Al Al Al Al Al Al Al Al Al N N N N N N N N N N N N N Al Al Al Al Al Al Al Al Al Al Al Al Al Co Co Co Co Co Co Co Co Co Co Co Co Co Co Co Co Co Co Co Co Co Co Co Co Co Co", "lowest_form_A": [[-1.66, 1.29, 22.55], [-3.59, 4.56, 22.59], [-5.46, 7.83, 22.55], [2.06, 1.28, 22.57], [0.18, 4.5, 22.49], [-1.71, 7.85, 22.47], [5.85, 1.31, 22.58], [3.94, 4.51, 22.59], [2.11, 7.81, 22.47], [8.86, 2.17, 1.31], [6.99, 5.48, 1.27], [5.12, 8.71, 1.32], [1.3, 2.18, 1.35], [-0.53, 5.49, 1.17], [-2.42, 8.76, 1.32], [5.07, 2.21, 1.34], [3.2, 5.46, 1.18], [1.36, 8.71, 1.2], [-2.8, 5.92, 19.61], [-0.65, 3.71, 19.62], [0.18, 6.71, 19.48], [1.49, 1.47, 19.69], [2.35, 4.53, 19.62], [3.19, 7.51, 19.62], [-2.01, 8.93, 19.64], [4.49, 2.23, 19.63], [5.42, 5.24, 19.62], [-5.02, 8.21, 19.68], [0.99, 9.7, 19.61], [7.56, 2.94, 19.61], [9.72, 0.72, 19.68], [-3.3, 7.63, 20.3], [-1.04, 5.48, 20.21], [-0.27, 8.39, 20.2], [1.12, 3.25, 20.29], [1.86, 6.28, 20.2], [2.72, 9.28, 20.29], [3.26, 0.92, 20.27], [4.09, 4.0, 20.19], [4.89, 6.96, 20.27], [0.18, 0.21, 20.4], [6.23, 1.71, 20.18], [7.14, 4.7, 20.18], [-1.97, 2.52, 20.27], [3.28, 9.76, 0.37], [6.97, 3.29, 0.58], [5.11, 6.55, 0.4], [1.34, 0.04, 0.41], [-0.55, 3.27, 0.43], [-2.42, 6.64, 0.38], [5.09, 0.06, 0.42], [3.14, 3.25, 0.44], [0.19, 6.72, 22.59], [1.36, 0.03, 2.79], [-0.53, 3.26, 2.78], [-2.41, 6.57, 2.75], [5.1, 0.04, 2.77], [3.22, 3.26, 2.8], [1.36, 6.56, 2.72], [8.87, 0.02, 2.75], [6.98, 3.27, 2.85], [5.11, 6.56, 2.75], [-0.52, 1.11, 4.41], [-2.39, 4.38, 4.19], [-4.29, 7.65, 4.32], [3.22, 1.09, 4.46], [1.36, 4.37, 4.28], [-0.52, 7.63, 4.34], [6.99, 1.09, 4.4], [5.09, 4.39, 4.3], [3.21, 7.63, 4.32], [-2.37, 8.7, 5.88], [1.38, 2.13, 5.89], [-0.48, 5.48, 5.74], [1.36, 8.71, 5.82], [5.12, 2.15, 5.9], [3.21, 5.48, 5.74], [5.09, 8.76, 5.87], [8.88, 2.13, 5.86], [6.97, 5.51, 5.77], [-4.29, 9.76, 7.66], [-0.53, 3.38, 7.11], [-2.41, 6.52, 7.2], [-0.52, 9.72, 7.35], [3.23, 3.24, 7.25], [1.41, 6.43, 7.51], [3.33, 9.66, 7.56], [7.02, 3.33, 7.1], [5.07, 6.59, 7.15], [-0.49, 7.25, 8.95], [3.0, 0.69, 10.57], [1.51, 4.15, 8.83], [3.22, 7.36, 8.9], [7.23, 0.54, 9.18], [5.2, 3.72, 8.79], [-4.48, 7.35, 8.86], [-0.57, 0.92, 9.08], [-2.42, 4.17, 8.74], [-3.05, 8.08, 10.59], [1.22, 2.35, 10.41], [-0.71, 5.23, 10.28], [-0.48, 9.02, 10.41], [5.5, 1.75, 10.35], [3.57, 4.53, 10.38], [5.0, 7.69, 10.52], [9.01, 2.12, 10.32], [6.99, 4.91, 10.19], [-3.2, 7.75, 12.34], [-1.05, 5.39, 12.09], [-0.26, 8.55, 12.14], [1.08, 3.05, 12.14], [1.88, 6.24, 12.14], [2.78, 9.27, 12.16], [3.18, 0.93, 12.36], [3.97, 4.11, 12.15], [4.94, 7.11, 12.22], [0.22, 0.19, 12.34], [6.04, 1.78, 12.13], [7.05, 4.78, 12.05], [9.18, 2.4, 12.11], [-2.82, 5.94, 12.66], [-0.69, 3.6, 12.65], [0.2, 6.74, 12.66], [1.45, 1.39, 12.93], [2.22, 4.51, 12.75], [3.13, 7.52, 12.7], [-1.93, 9.01, 12.94], [4.37, 2.32, 12.8], [5.32, 5.32, 12.7], [-4.99, 8.27, 12.87], [1.08, 9.79, 12.7], [7.44, 2.99, 12.63], [9.74, 0.65, 12.73], [-2.86, 5.94, 14.58], [-0.7, 3.68, 14.57], [0.14, 6.75, 14.59], [1.47, 1.46, 14.78], [2.29, 4.47, 14.64], [3.19, 7.49, 14.63], [-1.98, 8.99, 14.77], [4.47, 2.26, 14.68], [5.36, 5.24, 14.61], [-5.01, 8.21, 14.74], [1.03, 9.76, 14.62], [7.51, 2.98, 14.56], [9.72, 0.72, 14.66], [-3.29, 7.69, 15.27], [-1.13, 5.45, 15.17], [-0.24, 8.49, 15.25], [1.02, 3.22, 15.27], [1.89, 6.24, 15.19], [2.77, 9.25, 15.22], [3.2, 0.98, 15.32], [4.04, 4.01, 15.25], [4.92, 6.99, 15.25], [0.16, 0.2, 15.3], [6.22, 1.74, 15.22], [7.1, 4.72, 15.2], [-2.02, 2.46, 15.2], [-3.3, 7.7, 17.16], [-1.12, 5.45, 17.07], [-0.26, 8.48, 17.12], [1.04, 3.22, 17.16], [1.91, 6.24, 17.09], [2.77, 9.25, 17.13], [3.2, 0.96, 17.2], [4.07, 3.99, 17.15], [4.93, 6.98, 17.15], [0.17, 0.21, 17.2], [6.23, 1.72, 17.13], [7.11, 4.71, 17.11], [-2.0, 2.47, 17.12], [-2.84, 5.95, 17.71], [-0.69, 3.71, 17.72], [0.17, 6.71, 17.63], [1.46, 1.46, 17.79], [2.33, 4.5, 17.73], [3.19, 7.5, 17.72], [-2.0, 8.96, 17.74], [4.5, 2.23, 17.74], [5.39, 5.24, 17.72], [-5.03, 8.22, 17.77], [1.03, 9.72, 17.72], [7.55, 2.96, 17.71], [9.71, 0.72, 17.76], [5.1, 8.73, 3.58], [8.87, 2.16, 3.59], [6.98, 5.48, 3.52], [-2.4, 8.72, 3.59], [1.35, 2.17, 3.61], [-0.5, 5.48, 3.44], [1.34, 8.72, 3.49], [5.1, 2.17, 3.64], [3.21, 5.48, 3.45], [-4.3, 7.7, 6.64], [-0.52, 1.13, 6.83], [-2.41, 4.4, 6.44], [-0.45, 7.58, 6.7], [3.24, 1.04, 6.86], [1.4, 4.37, 6.57], [3.18, 7.62, 6.63], [7.05, 1.06, 6.93], [5.09, 4.42, 6.63], [-2.55, 6.31, 9.41], [-4.84, 9.5, 10.33], [-0.5, 3.17, 9.3], [1.7, 6.01, 10.04], [3.39, 2.51, 9.41], [5.07, 5.89, 9.25], [3.45, 9.4, 10.05], [7.13, 2.76, 9.24]], "top_of_the_easiest_route_A": [[-1.66, 1.29, 22.55], [-3.59, 4.56, 22.59], [-5.46, 7.83, 22.55], [2.06, 1.28, 22.57], [0.18, 4.5, 22.49], [-1.71, 7.85, 22.47], [5.85, 1.31, 22.58], [3.94, 4.51, 22.59], [2.11, 7.81, 22.47], [8.86, 2.17, 1.31], [6.99, 5.48, 1.27], [5.12, 8.71, 1.32], [1.3, 2.18, 1.35], [-0.53, 5.49, 1.17], [-2.42, 8.76, 1.32], [5.07, 2.21, 1.34], [3.2, 5.46, 1.18], [1.36, 8.71, 1.2], [-2.8, 5.92, 19.61], [-0.65, 3.71, 19.62], [0.18, 6.71, 19.48], [1.49, 1.47, 19.69], [2.35, 4.53, 19.62], [3.19, 7.51, 19.62], [-2.01, 8.93, 19.64], [4.49, 2.23, 19.63], [5.42, 5.24, 19.62], [-5.02, 8.21, 19.68], [0.99, 9.7, 19.61], [7.56, 2.94, 19.61], [9.72, 0.72, 19.68], [-3.3, 7.63, 20.3], [-1.04, 5.48, 20.21], [-0.27, 8.39, 20.2], [1.12, 3.25, 20.29], [1.86, 6.28, 20.2], [2.72, 9.28, 20.29], [3.26, 0.92, 20.27], [4.09, 4.0, 20.19], [4.89, 6.96, 20.27], [0.18, 0.21, 20.4], [6.23, 1.71, 20.18], [7.14, 4.7, 20.18], [-1.97, 2.52, 20.27], [3.28, 9.76, 0.37], [6.97, 3.29, 0.58], [5.11, 6.55, 0.4], [1.34, 0.04, 0.41], [-0.55, 3.27, 0.43], [-2.42, 6.64, 0.38], [5.09, 0.06, 0.42], [3.14, 3.25, 0.44], [0.19, 6.72, 22.59], [1.34, -0.01, 2.8], [-0.53, 3.22, 2.78], [-2.4, 6.52, 2.76], [5.1, -0.01, 2.78], [3.2, 3.21, 2.81], [1.37, 6.51, 2.72], [8.9, -0.02, 2.76], [6.98, 3.22, 2.85], [5.1, 6.51, 2.76], [-0.54, 1.02, 4.46], [-2.38, 4.33, 4.2], [-4.3, 7.58, 4.4], [3.21, 1.04, 4.45], [1.37, 4.29, 4.37], [-0.52, 7.57, 4.25], [7.0, 1.03, 4.35], [5.09, 4.33, 4.26], [3.23, 7.55, 4.36], [-2.43, 8.63, 5.88], [1.33, 2.03, 5.9], [-0.43, 5.34, 5.77], [1.39, 8.6, 5.78], [5.1, 2.03, 5.87], [3.2, 5.33, 5.81], [5.09, 8.6, 5.94], [8.91, 2.04, 5.84], [6.98, 5.39, 5.8], [-4.33, 9.64, 7.64], [-0.56, 3.2, 7.32], [-2.33, 6.41, 7.09], [-0.52, 9.65, 7.26], [3.31, 3.15, 7.38], [1.27, 6.42, 7.49], [3.14, 9.49, 7.55], [7.06, 3.2, 7.06], [5.05, 6.36, 7.35], [-0.73, 7.54, 8.76], [2.99, 1.08, 10.43], [1.67, 4.38, 9.14], [3.1, 7.21, 8.96], [6.88, 0.65, 8.97], [5.41, 4.04, 8.74], [-4.61, 7.52, 9.06], [-1.03, 0.72, 9.2], [-2.35, 4.3, 8.72], [-2.86, 8.39, 10.38], [0.53, 2.63, 10.36], [-0.9, 5.61, 10.36], [0.49, 8.6, 10.51], [5.47, 1.97, 10.33], [3.74, 4.05, 10.33], [4.83, 8.18, 10.44], [9.24, 2.51, 10.33], [7.05, 5.06, 10.22], [-3.15, 7.94, 12.17], [-1.12, 5.52, 12.15], [-0.14, 8.62, 12.24], [0.93, 3.18, 12.1], [1.86, 6.31, 12.16], [2.74, 9.36, 12.21], [3.16, 1.13, 12.27], [3.97, 4.14, 12.14], [4.94, 7.26, 12.06], [0.19, 0.31, 12.22], [6.05, 1.88, 12.12], [7.06, 4.91, 12.06], [9.18, 2.54, 12.14], [-2.85, 6.12, 12.66], [-0.76, 3.76, 12.75], [0.21, 6.81, 12.74], [1.42, 1.51, 12.84], [2.2, 4.58, 12.68], [3.11, 7.59, 12.68], [-1.88, 9.16, 12.81], [4.4, 2.4, 12.84], [5.3, 5.44, 12.62], [-4.94, 8.39, 12.76], [1.08, 9.93, 12.79], [7.43, 3.1, 12.63], [9.72, 0.76, 12.72], [-2.88, 6.06, 14.57], [-0.72, 3.78, 14.62], [0.14, 6.8, 14.64], [1.46, 1.54, 14.71], [2.29, 4.52, 14.6], [3.2, 7.56, 14.61], [-1.98, 9.08, 14.68], [4.47, 2.33, 14.7], [5.34, 5.33, 14.55], [-5.01, 8.3, 14.65], [1.03, 9.86, 14.67], [7.51, 3.06, 14.56], [9.72, 0.8, 14.64], [-3.28, 7.8, 15.24], [-1.15, 5.54, 15.2], [-0.25, 8.56, 15.24], [1.01, 3.28, 15.26], [1.9, 6.29, 15.18], [2.78, 9.31, 15.22], [3.19, 1.05, 15.29], [4.04, 4.09, 15.23], [4.93, 7.07, 15.22], [0.16, 0.28, 15.27], [6.22, 1.83, 15.26], [7.08, 4.81, 15.18], [-2.03, 2.53, 15.22], [-3.3, 7.75, 17.13], [-1.14, 5.49, 17.08], [-0.27, 8.52, 17.11], [1.04, 3.26, 17.15], [1.92, 6.27, 17.08], [2.77, 9.28, 17.13], [3.2, 1.0, 17.18], [4.07, 4.04, 17.13], [4.94, 7.03, 17.12], [0.17, 0.25, 17.17], [6.23, 1.77, 17.15], [7.11, 4.76, 17.09], [-2.0, 2.5, 17.12], [-2.85, 6.0, 17.71], [-0.69, 3.75, 17.72], [0.17, 6.75, 17.62], [1.46, 1.5, 17.78], [2.33, 4.54, 17.72], [3.2, 7.53, 17.71], [-2.0, 9.0, 17.74], [4.49, 2.27, 17.73], [5.38, 5.28, 17.72], [-5.03, 8.26, 17.77], [1.03, 9.76, 17.72], [7.55, 3.0, 17.72], [9.71, 0.75, 17.76], [5.11, 8.66, 3.62], [8.89, 2.11, 3.57], [6.99, 5.44, 3.54], [-2.43, 8.68, 3.59], [1.33, 2.12, 3.64], [-0.48, 5.41, 3.45], [1.37, 8.65, 3.46], [5.09, 2.12, 3.61], [3.2, 5.4, 3.48], [-4.29, 7.5, 6.83], [-0.6, 0.97, 6.94], [-2.33, 4.27, 6.45], [-0.47, 7.51, 6.51], [3.19, 0.97, 6.85], [1.39, 4.21, 6.82], [3.19, 7.45, 6.67], [7.06, 0.98, 6.72], [5.12, 4.24, 6.55], [-2.65, 6.44, 9.29], [-4.75, 9.85, 10.1], [1.08, 6.51, 9.9], [-1.02, 9.75, 9.43], [1.33, 2.11, 8.31], [5.01, 6.05, 9.62], [2.79, 9.15, 10.14], [7.25, 2.91, 9.27]]}, "run_times": ["search for forms and paths on the learned potential PET-OMAT (211 atoms): 10,809 s on 16 vCPUs (AMD EPYC).", "r²SCAN relaxations of forms, paths and saddles in the DFT code, 61 runs (95 to 211 atoms): 52 to 4,617 s each on 8 vCPUs (AMD EPYC, Intel Xeon).", "search for forms and paths on the learned potential PET-OMAT, 15 runs (95 to 211 atoms): 4 to 1,576 s each on 8 vCPUs (AMD EPYC, Intel Xeon).", "r²SCAN single point, with a search for lower electronic states, in the DFT code, in which at least one calculation stopped for want of memory, 3 runs (211 atoms): 1,263 to 2,101 s each on 16 vCPUs (AMD EPYC 9755, Intel Xeon).", "r²SCAN single point, with a search for lower electronic states, in the DFT code, 11 runs (211 atoms): 58 to 136 s each on one H100.", "r²SCAN single point, with a search for lower electronic states, in the DFT code, 7 runs (211 atoms): 1,570 to 3,769 s each on 16 vCPUs (AMD EPYC, AMD EPYC 9755).", "PBEsol stresses of the perfect crystal, for its lattice, in the DFT code (3 atoms): 6 s on 16 vCPUs (AMD EPYC).", "PBEsol single point, with a search for lower electronic states, in the DFT code, 2 runs (211 atoms): 24 to 33 s each on one H100.", "RPBE stresses of the perfect crystal, for its lattice, in the DFT code (3 atoms): 6 s on 16 vCPUs (AMD EPYC).", "RPBE single point, with a search for lower electronic states, in the DFT code, 2 runs (211 atoms): 30 to 39 s each on one H100.", "r²SCAN single point, with a search for lower electronic states, in the DFT code, 2 runs (95 to 212 atoms): 33 to 70 s each on one H200.", "PBEsol single point, with a search for lower electronic states, in the DFT code (212 atoms): 24 s on one H200.", "RPBE single point, with a search for lower electronic states, in the DFT code (212 atoms): 23 s on one H200.", "r²SCAN single point, with a search for lower electronic states, in the DFT code, 8 runs (95 to 96 atoms): 340 to 666 s each on 8 vCPUs (AMD EPYC).", "r²SCAN single point, with a search for lower electronic states, in the DFT code, in which at least one calculation stopped for want of memory (95 atoms): 644 s on 8 vCPUs (AMD EPYC).", "PBEsol single point, with a search for lower electronic states, in the DFT code, 3 runs (95 to 96 atoms): 219 to 252 s each on 8 vCPUs (AMD EPYC).", "RPBE single point, with a search for lower electronic states, in the DFT code, 3 runs (95 to 96 atoms): 174 to 277 s each on 8 vCPUs (AMD EPYC)."]}